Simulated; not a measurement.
{"series": "Adsorption of CoCp2 on rutile TiO₂(110)", "what_changes": "how the surface is ended", "about": "These values are gathered from the members' own records, and the series may have further members that aren't given here. A pair of members is compared in the methods that have both. The methods disagree on it if two put it in opposite orders, each by more than any stated margin, and it's otherwise too close to tell if one is within that margin. Signs are counted likewise. A percentage is null where the mean size is within the margin. Agreement between methods doesn't show that they're right.", "quantities": [{"quantity": "adsorption energy, in eV", "methods_and_checks": ["Plane-wave PAW DFT, with one adsorbate in a periodic slab's cell. A learned potential proposed the poses, r²SCAN+rVV10 relaxed the best, and the other functionals took its lowest structure, which they relaxed again on metals and left as it was elsewhere, so another form may be lower in them. Each value is for the lowest structure found in which the adsorbate stays whole, counted from the clean slab and the free adsorbate, and is negative for binding. A member that reacted in every start, or in effect in its lowest structure, is missing. Reactions weren't searched for and no barrier was calculated, so a member with no remark on a lower product may be only metastable too. Members can also differ in their cell, as each one's coverage shows, and unlike surfaces in their slab's thickness and in how fully they're ended."], "members": [{"member": "bare rutile TiO₂(110)", "note": "0.9 per nm²; no bond to the surface; its class is unchecked against measurements; its own record has a doubt", "r²SCAN+rVV10": -1.41, "rev-vdW-DF2": -1.48, "RPBE-D3": -1.62, "HSE06-D3": -1.0}, {"member": "chlorinated rutile TiO₂(110), with 2.6 terminal Cl and 2.6 bridging Cl per nm²", "note": "0.9 per nm²; no bond to the surface; this state may have a partly filled band, so its energy may depend more than usual on the coverage; its class is unchecked against measurements; its own record has a doubt", "r²SCAN+rVV10": -2.19, "rev-vdW-DF2": -2.16, "RPBE-D3": -2.17, "HSE06-D3": -1.86}, {"member": "fluorinated rutile TiO₂(110), with 5.2 terminal F and 5.2 bridging F per nm²", "note": "0.9 per nm²; no bond to the surface; counted from a metastable form of the clean slab; this state may have a partly filled band, so its energy may depend more than usual on the coverage; its class is unchecked against measurements; its own record has a doubt", "r²SCAN+rVV10": -2.77, "rev-vdW-DF2": -2.73, "RPBE-D3": -2.75, "HSE06-D3": -2.29}], "agreement": {"margin": 0.05, "all methods": {"on_each_member's_sign": {"agree": 3, "disagree": 0}, "on_each_pair's_order": {"agree": 3, "disagree": 0}}, "rev-vdW-DF2 against r²SCAN+rVV10": {"on_each_member's_sign": {"agree": 3, "disagree": 0}, "on_each_pair's_order": {"agree": 3, "disagree": 0}, "mean_difference": 0.0, "mean_absolute_difference_as_percent_of_the_mean_size": 2.2, "mean_absolute_difference_in_changes_between_members_as_percent_of_their_mean_size": 8.1}, "RPBE-D3 against r²SCAN+rVV10": {"on_each_member's_sign": {"agree": 3, "disagree": 0}, "on_each_pair's_order": {"agree": 3, "disagree": 0}, "mean_difference": -0.0567, "mean_absolute_difference_as_percent_of_the_mean_size": 3.9, "mean_absolute_difference_in_changes_between_members_as_percent_of_their_mean_size": 16.9}, "HSE06-D3 against r²SCAN+rVV10": {"on_each_member's_sign": {"agree": 3, "disagree": 0}, "on_each_pair's_order": {"agree": 3, "disagree": 0}, "mean_difference": 0.407, "mean_absolute_difference_as_percent_of_the_mean_size": 19.2, "mean_absolute_difference_in_changes_between_members_as_percent_of_their_mean_size": 11.0}}}]}